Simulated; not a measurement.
{"series": "Local modes of B_Si–v_O(+1) across hosts", "what_changes": "the host", "about": "These values are gathered from the members' own records, and the series may have further members that aren't given here. A pair of members is compared in the methods that have both. The methods disagree on it if two put it in opposite orders, each by more than any stated margin, and it's otherwise too close to tell if one is within that margin. Signs are counted likewise. A percentage is null where the mean size is within the margin. Agreement between methods doesn't show that they're right.", "quantities": [{"quantity": "the harmonic wavenumber of the highest local vibrational mode of the defect's light atoms and their neighbours, in cm⁻¹", "methods_and_checks": ["Plane-wave PAW DFT in VASP, by finite displacements, in cells of 64 to 224 sites. Each method relaxes the defect itself, on one fixed lattice. A mode counts as local only outside the host's phonon bands, so a defect with none may still vibrate faster than one whose mode lies in a gap between them. Another method's value is for the mode that is highest in r²SCAN, though it may not be that method's own highest. It's r²SCAN's value times their ratio, which may be from a smaller cell or fewer k-points. A small v is a vacancy. For modes of heavier atoms, r²SCAN passed a check against 45 measured lines in semiconductors, with none in an oxide. It found no mode for one. Its harmonic values of the rest were 2.0% off on average and 9% at worst, and its changes between defects in one host were 8% off, with the right sign in 269 of the 270 that were over 3%. HSE06 was about 2% off, and PBEsol and RPBE 3 to 4% too low."], "members": [{"member": "hafnon, HfSiO₄", "note": "In r²SCAN it lies 11% above the host's phonon bands. The light atom with the largest share is B (69%), which is nearest to O at 1.39 Å and O at 1.39 Å.", "r²SCAN": 1240.0, "HSE06": 1262.0, "PBEsol": 1227.0, "RPBE": 1241.0}, {"member": "α-quartz SiO₂", "note": "In r²SCAN it lies 13% above the host's phonon bands. The light atom with the largest share is B (50%), which is nearest to O at 1.36 Å and O at 1.37 Å.", "r²SCAN": 1380.0, "HSE06": 1408.0, "PBEsol": 1369.0, "RPBE": 1344.0}], "agreement": {"margin": 10.0, "all methods": {"on_each_member's_sign": {"agree": 2, "disagree": 0}, "on_each_pair's_order": {"agree": 1, "disagree": 0}}, "HSE06 against r²SCAN": {"on_each_member's_sign": {"agree": 2, "disagree": 0}, "on_each_pair's_order": {"agree": 1, "disagree": 0}, "mean_difference": 25.0, "mean_absolute_difference_as_percent_of_the_mean_size": 1.9, "mean_absolute_difference_in_changes_between_members_as_percent_of_their_mean_size": 4.3}, "PBEsol against r²SCAN": {"on_each_member's_sign": {"agree": 2, "disagree": 0}, "on_each_pair's_order": {"agree": 1, "disagree": 0}, "mean_difference": -12.0, "mean_absolute_difference_as_percent_of_the_mean_size": 0.9, "mean_absolute_difference_in_changes_between_members_as_percent_of_their_mean_size": 1.4}, "RPBE against r²SCAN": {"on_each_member's_sign": {"agree": 2, "disagree": 0}, "on_each_pair's_order": {"agree": 1, "disagree": 0}, "mean_difference": -17.5, "mean_absolute_difference_as_percent_of_the_mean_size": 1.4, "mean_absolute_difference_in_changes_between_members_as_percent_of_their_mean_size": 26.4}}}]}